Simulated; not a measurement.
{"film": "amorphous In–Mg–Zn oxide (In:Mg:Zn = 3:1:2)", "defect": "one H in an oxygen vacancy", "series": "Single H atoms in oxygen vacancies in amorphous In–Mg–Zn oxide (In:Mg:Zn = 3:1:2), from site to site", "method": "Plane-wave PAW DFT in our DFT code, at the one k-point (¼, ¼, ¼) and at the film's own fixed lattice. r²SCAN found the structures, with the middle of a smooth cutoff at 330 eV in the searches and then at 540 eV. HSE06, DD-PBE0 and HISS are single points at those structures, at 510 eV. DD-PBE0 has 1/ε∞ = 0.265 of exact exchange, by the film's calculated ε∞, and HISS is a double range-separated hybrid. An even number of electrons was relaxed without spin, and then tested for a lower magnetic state in r²SCAN, but in the hybrids only at saddles with a narrow gap. \"HSE06, relaxed\" is no single point, but has each structure converged again in HSE06. At each charge DFT relaxed starting structures about the site, and for a full shell that stayed there a learned potential proposed more. The lowest form at the site was taken, which needn't be the lowest in the cell. Where hops were searched, it then settled, step by step, into any lower minimum that it reaches with its electrons kept, either over less than 0.2 eV or, if that minimum is no hop away, by a way no higher than its lowest hop. Values are for the settled form unless they say otherwise. Only forms with the H on metal were searched, and a hydroxyl beside trapped electrons may lie lower, as one did by 1.1 eV in r²SCAN in a cell of amorphous SnO₂. Further electrons count as the defect's if a metal within 4.2 Å of the H has a good share of them, so their trap may be a new bond beside it. Some starts at −1 moved metals, an O or the H by 1 to 3 Å to make room for one, and how fast such a form arises is unknown. The learned potential followed up only the first round of those starts, and only where that gave a new or lower form. A hop moves an O or H by over 1.5 Å to another site, or changes what an H is bonded to. It keeps any trapped electrons at every minimum and saddle on its way, and in r²SCAN has a barrier back of at least 0.15 eV. Its barrier is r²SCAN's highest saddle over the start, with no zero-point energy or correction for images. Where it has several, those within 0.1 eV of that one were tested too, and some lower ones, as where its prefactor is large. Its rate adds the waiting time over any of them that lengthens the wait by a quarter or more in some method. An untested one may still be the slowest. A rate is along that one way, and counts no time in any minimum but the start. A hop's end may fall further. A single hop may be undone, so these aren't the activation energies of diffusion. Climbing-image nudged elastic bands (NEBs) ran towards the likeliest neighbouring minima. A saddle was sought at each hump, and any that converged was relaxed down both sides, until saddles, or NEBs with no hump, joined the two ends, or a few rounds had run. The lowest hops found are given, with each sort of end in turn. Rates are from harmonic transition-state theory with quantum modes and no thermal expansion, times Skodje and Truhlar's tunnelling factor for a parabolic barrier. A prefactor is one saddle's rate divided by exp(−barrier/kT), so it includes the zero-point energy, which the barrier leaves out. Every method's rate has r²SCAN's prefactor, in which any other mode within 15 cm⁻¹ of zero counts as 15. The modes are the whole cell's, at the lower cutoff. Structures and charges are r²SCAN's. A metal counts as bonded to O and to H within 2.65 and 2.45 Å for In, 2.65 and 2.45 Å for Mg and 2.5 and 2.25 Å for Zn. A bond to O is broken or made if it passes that by 0.15 Å on both sides. Coordinates are in Å from the O, the vacant site, the H or the middle of two H.", "film's_making": "The film is modelled by 6 cubic and periodic cells of 162 atoms, with no surface and no hydrogen of their own. They're fully oxidised (In at +3, Mg at +2, Zn at +2), so no cation dopes them, and they have no carriers. A learned potential cooled each from a melt, at 30 K/ps from 1,900 to 700 K, at no pressure. Its cations began mixed at random, and cells so small can't show whether they would separate. 1 more of this film's cells was dropped for beginning to crystallise. r²SCAN relaxed the cells to zero pressure, though a cube keeps a shear stress, mostly of 1 to 2 GPa, and aged them: it put a vacancy (neutral, and +2) or a proton at each O, or a hydride beside each metal atom, relaxed, undid that and relaxed again, and kept forms that were over 0.04 eV lower with no O–O or metal–metal bond. A wider search can still find lower ones. A sputtered or ALD film isn't made so, and its structure may differ.", "known_errors": "A random sample of defects was repeated, across some tens of amorphous oxides of In or Sn with various other cations. At the same structures, 55 r²SCAN barriers differed in VASP by 0.04 eV (root mean square; 5% of their mean). Against the RPA at the same structures, 227 barriers differed by 14% of their mean in r²SCAN, 8% in HSE06, 7% in DD-PBE0 and 18% in HISS (root mean squares). On average r²SCAN's were 7% lower, and HISS's 7% higher. The following tests are of the same methods in amorphous In–Ga–Zn oxides, and not in this film. At 34 sites r²SCAN's search was repeated with twice the effort and another seed. Of their 50 lowest barriers, 37 stayed within 0.05 eV. The rest moved by a median of 24%, and three several-fold, mostly as the defect began in another form. At the full cutoff and with opposite finite differences, 12 hops' r²SCAN prefactors moved by 0.08 of a decade (root mean square; 20%), but the harmonic approximation itself wasn't tested. Converged again in cells eight times as large, in r²SCAN at the lower cutoff, 61 barriers moved by 0.10 eV (root mean square; 12% of their mean), and most where the defect rearranges the film widely. Nine more had saddles whose filled level lay over r²SCAN's conduction edge or within 0.3 eV of it, and at least four of those ionised. Even with their electrons kept at the defect, the nine fell by 25% on average (17% in HSE06 at those structures), and two by over 75%.", "lab_check": "Nothing that this method gives for defects in this film has been checked against measurements. Against six measured amorphous oxides with Sn or Mg, HSE06's gaps were on average 31% too narrow, and HISS's and DD-PBE0's 12 and 15% off (root mean squares). What follows is of the same method in oxides of In, Ga and Zn alone. We found no measured barrier or rate that is known to be this defect's, so these values are unchecked. Models of films' anneals and transistors' drift that were built on like calculations have missed their tests against measurements.", "cell": {"atoms": "In36 Mg12 Zn24 O90", "side_Å": 12.83, "film's_density_g/cm³": 5.93}, "site": "cell 6, site 144 (InMg2Zn), an O that was chosen at random, apart from its cell's others", "charges": [{"charge": "+1", "start": {"vacant_O_site_in_the_perfect_film": {"its_metals_(and_how_many_O_each_has)": "Mg at 1.99 Å (5 O), Zn at 2.00 Å (4 O), Mg at 2.02 Å (5 O), In at 2.06 Å (6 O)", "Bader_charge_e": -1.41, "electron's_potential_energy_over_the_mean_at_O_eV": 0.42}, "hydrogen_is": "H on metal", "hydrogen": [{"nearest_O_Å": 2.552, "its_metals": "In at 1.77 Å (4 O), Mg at 2.07 Å (4 O)", "Bader_charge_e": -0.51}]}, "search": "49 relaxations at neighbouring places, 56 NEBs and 62 saddles", "ionising": "It can give electrons to the conduction band, as it becomes a hydroxyl. In r²SCAN the lowest such way found has its top 0.93 eV over the start. That is only an upper bound, and has no rate, since the band lies well over its true edge at this k-point.", "hops": [{"hop": "from H on metal to a hydroxyl", "saddles_on_the_way": 4, "H_moves_Å": [2.29], "film's_change": {"furthest_move": "Zn by 2.23 Å", "move_over_0.5_Å": "3 Zn, 5 O and 2 In", "bonds_broken": "2 In–O, 1 Mg–O and 4 Zn–O", "bonds_made": "3 In–O and 5 Zn–O"}, "saddle": {"its_unstable_mode_moves_most": "H", "hydrogen": [{"nearest_O_Å": 1.436, "next_O_Å": 2.98, "between_those_O_Å": 3.99, "nearest_O's_metals": "Mg at 2.00 Å (4 O), Mg at 2.06 Å (4 O), In at 2.08 Å (5 O)", "its_metals": "In at 1.89 Å (4 O), Mg at 1.98 Å (4 O)", "Bader_charge_e": -0.06}], "atoms_within_3.5_Å_of_the_moving_H_xyz": "H 0.00 0.00 0.00; O 0.12 -0.64 -1.28; In -0.01 0.90 1.66; Mg 0.16 -1.97 0.22; In -0.48 1.10 -2.24; O 0.95 2.74 0.67; Mg -2.83 0.88 -0.25; O -1.71 2.26 -1.01; O 3.13 0.22 0.29; O 0.22 -2.45 2.12; O -2.51 1.20 1.68; O -1.72 -2.81 -0.11; In 2.55 2.04 -0.55; Mg 1.19 -1.38 -2.88; O 1.43 0.14 3.11; O 1.01 2.62 -2.08", "imaginary_wavenumber_cm⁻¹": 893}, "end": {"hydrogen_is": "a hydroxyl", "hydrogen": [{"nearest_O_Å": 0.988, "next_O_Å": 1.95, "between_those_O_Å": 2.93, "nearest_O's_metals": "Mg at 2.05 Å (4 O), Mg at 2.10 Å (4 O), In at 2.19 Å (5 O)", "Bader_charge_e": 0.58}], "trapped_electrons": {"of_the_highest_filled_level": "In with 4 O has 30% (and gains 0.98 e), Mg with 4 O has 4% (and gains 0.02 e)", "closest_of_those_metals": "In–Mg at 3.11 Å, against 3.43 in the perfect film"}}, "end_over_the_start_eV": {"r²SCAN": 0.02, "HSE06": 0.14, "DD-PBE0": 0.2, "HISS": 0.64, "HSE06, relaxed": 0.16}, "barrier_eV": {"r²SCAN": 0.87, "HSE06": 1.05, "DD-PBE0": 1.1, "HISS": 1.48, "HSE06, relaxed": 1.09}, "barrier's_range_across_methods": {"eV": 0.62, "percent_of_their_mean": 55}, "zero-point_change_eV": -0.15, "rates": {"100 °C": {"prefactor_THz": 1200.0, "log10_of_the_rate_per_second": {"r²SCAN": 3.4, "HSE06": 0.9, "DD-PBE0": 0.2, "HISS": -4.9, "HSE06, relaxed": 0.4}, "range_in_decades": 8.3, "H's_rate_over_D's": 2.3}, "250 °C": {"prefactor_THz": 450.0, "log10_of_the_rate_per_second": {"r²SCAN": 6.3, "HSE06": 4.5, "DD-PBE0": 4.0, "HISS": 0.4, "HSE06, relaxed": 4.2}, "range_in_decades": 5.9, "H's_rate_over_D's": 1.8}, "400 °C": {"prefactor_THz": 290.0, "log10_of_the_rate_per_second": {"r²SCAN": 8.0, "HSE06": 6.6, "DD-PBE0": 6.2, "HISS": 3.4, "HSE06, relaxed": 6.3}, "range_in_decades": 4.6, "H's_rate_over_D's": 1.6}}}, {"hop": "from H on metal to a hydroxyl", "saddles_on_the_way": 4, "H_moves_Å": [2.92], "film's_change": {"furthest_move": "Zn by 2.14 Å", "move_over_0.5_Å": "2 Zn, 3 O and 2 In", "bonds_broken": "3 In–O, 1 Mg–O and 3 Zn–O", "bonds_made": "3 In–O and 4 Zn–O"}, "saddle": {"its_unstable_mode_moves_most": "H", "hydrogen": [{"nearest_O_Å": 1.467, "its_metals": "In at 1.90 Å (4 O), Mg at 1.97 Å (4 O)", "Bader_charge_e": -0.1}], "atoms_within_3.5_Å_of_the_moving_H_xyz": "H 0.00 0.00 0.00; O 0.43 -1.39 0.20; In 0.11 1.89 -0.02; Mg 0.32 -0.87 -1.73; Zn 0.31 0.02 2.39; O 1.67 1.21 1.44; Zn -2.64 0.22 0.68; O -1.51 0.77 2.22; O -1.56 -1.78 -1.98; In -1.16 -2.88 -0.14; O -2.26 2.24 -0.12; O -2.46 -1.70 1.12; O 0.33 0.34 -3.19; In 1.59 -2.49 1.65", "imaginary_wavenumber_cm⁻¹": 1028}, "end": {"hydrogen_is": "a hydroxyl", "hydrogen": [{"nearest_O_Å": 0.976, "next_O_Å": 2.2, "between_those_O_Å": 2.88, "nearest_O's_metals": "Mg at 2.02 Å (4 O), In at 2.25 Å (5 O), In at 2.29 Å (6 O)", "Bader_charge_e": 0.56}], "trapped_electrons": {"of_the_highest_filled_level": "In with 3 O has 31% (and gains 1.06 e), Mg with 4 O has 6% (and gains 0.02 e)", "closest_of_those_metals": "In–Mg at 3.07 Å, against 3.43 in the perfect film"}}, "end_over_the_start_eV": {"r²SCAN": 0.1, "HSE06": 0.11, "DD-PBE0": 0.15, "HISS": 0.43, "HSE06, relaxed": 0.1}, "barrier_eV": {"r²SCAN": 1.13, "HSE06": 1.3, "DD-PBE0": 1.35, "HISS": 1.74, "HSE06, relaxed": 1.34}, "barrier's_range_across_methods": {"eV": 0.61, "percent_of_their_mean": 45}, "zero-point_change_eV": -0.14, "rates": {"100 °C": {"prefactor_THz": 1100.0, "log10_of_the_rate_per_second": {"r²SCAN": -0.2, "HSE06": -2.5, "DD-PBE0": -3.2, "HISS": -8.4, "HSE06, relaxed": -3.0}, "range_in_decades": 8.3, "H's_rate_over_D's": 2.6}, "250 °C": {"prefactor_THz": 380.0, "log10_of_the_rate_per_second": {"r²SCAN": 3.7, "HSE06": 2.1, "DD-PBE0": 1.6, "HISS": -2.2, "HSE06, relaxed": 1.7}, "range_in_decades": 5.9, "H's_rate_over_D's": 1.9}, "400 °C": {"prefactor_THz": 250.0, "log10_of_the_rate_per_second": {"r²SCAN": 6.0, "HSE06": 4.7, "DD-PBE0": 4.3, "HISS": 1.4, "HSE06, relaxed": 4.4}, "range_in_decades": 4.6, "H's_rate_over_D's": 1.7}}}, {"hop": "H moves among the metals", "saddles_on_the_way": 5, "H_moves_Å": [3.78], "film's_change": {"furthest_move": "Zn by 2.03 Å", "move_over_0.5_Å": "5 Zn, 8 O, 2 In and 1 Mg", "bonds_broken": "4 In–O and 8 Zn–O", "bonds_made": "5 In–O, 1 Mg–O and 5 Zn–O"}, "saddle": {"its_unstable_mode_moves_most": "H", "hydrogen": [{"nearest_O_Å": 2.512, "its_metals": "In at 1.96 Å (5 O), Mg at 1.97 Å (4 O)", "Bader_charge_e": -0.58}], "atoms_within_3.5_Å_of_the_moving_H_xyz": "H 0.00 0.00 0.00; In 1.37 0.48 1.32; Mg -1.61 -1.02 -0.49; O 1.92 1.54 -0.48; O -0.57 1.06 2.33; O -1.59 -1.71 1.39; O -1.92 -0.14 -2.31; O -0.87 -2.49 -1.56; O 1.14 -1.38 2.53; In 0.57 2.88 -1.30; Zn 1.01 -2.26 -2.09; In -2.25 1.84 1.42; Mg 2.36 0.63 -2.14; O 1.26 -0.65 -3.15", "imaginary_wavenumber_cm⁻¹": 111}, "end": {"hydrogen_is": "H on metal", "hydrogen": [{"nearest_O_Å": 2.373, "its_metals": "Zn at 1.55 Å (3 O), Mg at 2.26 Å (4 O)", "Bader_charge_e": -0.42}]}, "end_over_the_start_eV": {"r²SCAN": 1.48, "HSE06": 1.8, "DD-PBE0": 1.85, "HISS": 2.22, "HSE06, relaxed": 1.82}, "barrier_eV": {"r²SCAN": 2.04, "HSE06": 2.26, "DD-PBE0": 2.3, "HISS": 2.67, "HSE06, relaxed": 2.29}, "barrier's_range_across_methods": {"eV": 0.63, "percent_of_their_mean": 27}, "zero-point_change_eV": -0.15, "rates": {"100 °C": {"prefactor_THz": 2300.0, "log10_of_the_rate_per_second": {"r²SCAN": -12.2, "HSE06": -15.1, "DD-PBE0": -15.7, "HISS": -20.7, "HSE06, relaxed": -15.6}, "range_in_decades": 8.5, "H's_rate_over_D's": 1.4}, "250 °C": {"prefactor_THz": 1200.0, "log10_of_the_rate_per_second": {"r²SCAN": -4.6, "HSE06": -6.7, "DD-PBE0": -7.1, "HISS": -10.7, "HSE06, relaxed": -7.0}, "range_in_decades": 6.1, "H's_rate_over_D's": 1.3}, "400 °C": {"prefactor_THz": 880.0, "log10_of_the_rate_per_second": {"r²SCAN": -0.3, "HSE06": -2.0, "DD-PBE0": -2.3, "HISS": -5.0, "HSE06, relaxed": -2.2}, "range_in_decades": 4.7, "H's_rate_over_D's": 1.2}}}], "notes": ["The search ended while the defect was still finding lower forms, so few of this one's hops were tried."]}], "note_on_the_runs": "A run of rough relaxations has up to four, with the time of all and the steps of the longest.", "run_times": ["rough r²SCAN relaxations of a search, in our DFT code, 15 runs (162 atoms): 441 to 2,188 s each on 4 vCPUs (AMD EPYC, Intel Xeon).", "rough r²SCAN bands, with their saddles and descents, in our DFT code, 56 runs (162 atoms): 226 to 4,360 s each on 4 vCPUs (AMD EPYC, AMD EPYC 9755, Intel Xeon).", "r²SCAN saddle search and single point, in our DFT code, 4 runs (162 atoms): 186 to 750 s each on 8 vCPUs (AMD EPYC, Intel Xeon).", "single points in HSE06, DD-PBE0, HISS, with the search for lower states, in our DFT code, 5 runs (162 atoms): 741 to 978 s each on 16 vCPUs (AMD EPYC, Intel Xeon).", "HSE06 saddle search and single point, in our DFT code (162 atoms): 33 s on one H100.", "r²SCAN relaxation and single point, in our DFT code, 3 runs (162 atoms): 183 to 404 s each on 8 vCPUs (AMD EPYC, Intel Xeon).", "HSE06 relaxation and single point, in our DFT code, 2 runs (162 atoms): 23 to 26 s each on one H100.", "the whole cell's rough r²SCAN force constants, by finite differences, in our DFT code, 4 runs (162 atoms): 182 to 235 s each on one H100.", "single points in HSE06, DD-PBE0, HISS, with the search for lower states, in our DFT code (162 atoms): 57 s on one H100.", "HSE06 saddle search and single point, in our DFT code, 2 runs (162 atoms): 976 to 1,381 s each on 16 vCPUs (Intel Xeon).", "HSE06 relaxation and single point, in our DFT code (162 atoms): 619 s on 16 vCPUs (Intel Xeon)."]}